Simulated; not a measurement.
{"material": "amorphous Si₅₅Al₃₇Ti₈ oxide", "family": "silicate, aluminate and oxynitride glasses", "design": {"Al": 37, "Mg": 0, "Sr": 0, "La": 0, "Y": 0, "Sc": 0, "Ta": 0, "Ti": 8, "nitrogen": 0}, "nominal_atomic_percent": {"Si": 19.54, "Al": 13.14, "Ti": 2.84, "O": 64.48}, "method": "One small cell of this glass, which a learned potential quenched from the melt. r²SCAN in the DFT code relaxed the atoms without spin, in a cell whose volume the potential had set, and HSE06 was run on the result. A gap lies between a cell's highest filled and lowest empty levels at Γ, so tail and defect states count. The formation energy is from the elements' crystals and O₂ and N₂ molecules, with no correction. The quench is many orders of magnitude faster than any real melt's, and the glass has no hydrogen or pores, so a deposited film may be denser or lighter. This composition may crystallise or unmix when it is really melted.", "check_against_measurements": "None of these values has been checked against measurements.", "atoms_in_the_cell": {"Al": 10, "O": 49, "Si": 15, "Ti": 2}, "shows_crystalline_order": false, "formation_energy_ev_per_atom": -2.976, "r2scan_gap_ev": 2.792, "hse06_gap_ev": 4.092, "relaxation": {"converged": true, "steps": 7, "energy_change_ev": -0.141, "largest_force_left_ev_per_angstrom": 0.042}, "structure_from_the_learned_potential": {"cubic_cell_side_angstrom": 10.197, "positions_angstrom": {"Al": [[1.822, 6.753, 8.35], [1.307, 4.933, 5.017], [9.348, 3.201, 5.037], [8.554, 0.562, 6.724], [8.965, 10.003, 3.514], [6.386, 3.518, 3.494], [9.786, 8.565, 8.54], [6.063, 9.165, 8.118], [4.25, 7.208, 6.284], [5.352, 1.21, 9.758]], "O": [[4.987, 0.602, 8.027], [7.06, 4.14, 1.956], [8.867, 6.205, 2.871], [3.981, 7.055, 4.529], [7.731, 9.307, 7.452], [10.091, 1.145, 3.392], [6.017, 2.764, 10.073], [5.609, 5.219, 3.593], [4.055, 2.934, 6.86], [2.921, 7.554, 7.317], [10.029, 1.797, 6.043], [0.338, 2.396, 8.488], [10.191, 6.839, 7.749], [1.076, 6.337, 4.059], [2.359, 5.767, 9.752], [9.801, 4.838, 5.74], [6.877, 7.652, 3.984], [0.618, 3.518, 4.005], [3.715, 0.349, 2.771], [5.605, 8.4, 6.444], [4.697, 5.514, 6.677], [10.149, 10.073, 7.58], [8.045, 6.717, 6.376], [3.107, 7.813, 0.954], [4.381, 0.685, 5.489], [2.414, 1.8, 4.422], [6.414, 9.942, 9.979], [8.077, 10.069, 5.111], [0.605, 7.535, 1.698], [3.231, 4.518, 4.682], [8.047, 1.918, 7.748], [8.74, 8.71, 9.904], [8.856, 4.503, 7.978], [3.226, 5.543, 2.3], [6.863, 7.534, 1.11], [3.793, 1.126, 0.251], [7.743, 3.209, 4.499], [7.958, 9.805, 2.065], [9.726, 8.485, 3.895], [1.667, 9.954, 1.11], [5.035, 2.456, 3.621], [1.922, 2.152, 1.934], [2.349, 1.042, 7.272], [2.026, 4.847, 6.743], [7.13, 5.298, 9.863], [4.874, 5.941, 0.485], [5.95, 7.583, 8.854], [8.572, 3.141, 10.116], [1.153, 8.21, 9.39]], "Si": [[0.025, 7.147, 3.181], [7.556, 9.109, 0.692], [3.314, 6.194, 0.786], [0.773, 1.314, 7.355], [1.187, 2.091, 3.386], [3.577, 4.421, 6.391], [3.933, 1.301, 6.922], [2.824, 0.846, 1.471], [8.982, 2.977, 8.554], [4.002, 5.678, 3.731], [3.957, 1.346, 4.047], [6.183, 6.58, 10.035], [9.185, 5.728, 6.983], [7.14, 3.795, 0.362], [1.596, 8.394, 0.768]], "Ti": [[7.101, 6.374, 2.788], [7.307, 8.282, 5.686]]}}, "structure_relaxed_by_dft": {"cubic_cell_side_angstrom": 10.197, "positions_angstrom": {"Al": [[1.874, 6.758, 8.388], [1.322, 4.931, 5.001], [9.341, 3.246, 5.05], [8.496, 0.615, 6.683], [8.984, 9.992, 3.483], [6.402, 3.51, 3.509], [9.899, 8.578, 8.571], [5.995, 9.167, 8.132], [4.218, 7.159, 6.264], [5.317, 1.21, 9.767]], "O": [[4.92, 0.578, 8.039], [7.081, 4.032, 1.957], [8.85, 6.228, 2.887], [3.966, 7.028, 4.517], [7.579, 9.423, 7.372], [10.091, 1.147, 3.395], [5.991, 2.757, 10.058], [5.645, 5.231, 3.583], [4.044, 2.898, 6.849], [2.922, 7.552, 7.311], [9.993, 1.815, 6.041], [0.334, 2.397, 8.483], [0.054, 6.853, 7.771], [1.101, 6.331, 4.029], [2.406, 5.771, 9.762], [9.797, 4.899, 5.73], [6.892, 7.696, 3.977], [0.612, 3.522, 4.015], [3.733, 0.365, 2.775], [5.57, 8.354, 6.447], [4.662, 5.482, 6.694], [10.088, 10.08, 7.561], [8.079, 6.794, 6.441], [3.128, 7.803, 0.995], [4.356, 0.641, 5.493], [2.416, 1.804, 4.434], [6.394, 9.938, 9.956], [8.083, 10.053, 5.078], [0.598, 7.5, 1.667], [3.251, 4.5, 4.669], [8.036, 1.974, 7.717], [8.735, 8.73, 9.824], [8.883, 4.534, 7.984], [3.248, 5.521, 2.3], [6.893, 7.55, 1.085], [3.75, 1.09, 0.245], [7.731, 3.194, 4.556], [7.994, 9.815, 2.013], [9.775, 8.495, 3.865], [1.651, 9.937, 1.201], [5.044, 2.451, 3.678], [1.935, 2.154, 1.957], [2.308, 1.014, 7.258], [2.018, 4.778, 6.703], [7.14, 5.275, 9.878], [4.904, 5.953, 0.512], [5.955, 7.567, 8.844], [8.563, 3.114, 10.104], [1.236, 8.244, 9.414]], "Si": [[0.045, 7.145, 3.164], [7.565, 9.12, 0.649], [3.34, 6.191, 0.81], [0.734, 1.317, 7.338], [1.183, 2.096, 3.399], [3.569, 4.381, 6.374], [3.888, 1.276, 6.908], [2.814, 0.846, 1.494], [8.983, 2.993, 8.55], [4.024, 5.652, 3.726], [3.954, 1.342, 4.059], [6.205, 6.571, 10.028], [9.218, 5.766, 7.001], [7.139, 3.762, 0.367], [1.632, 8.388, 0.812]], "Ti": [[7.099, 6.442, 2.797], [7.284, 8.32, 5.742]]}}, "run_times": ["a learned potential's quench at 7 K/ps in LAMMPS, 4 melts to a run, 4 runs (397 to 402 atoms): 3,789 to 4,974 s each on 4 vCPUs (AMD EPYC).", "a learned potential's quench of 6 small cells in LAMMPS (79 atoms): 190 s on 4 vCPUs (AMD EPYC).", "r²SCAN relaxation, 6 runs (76 to 79 atoms): 24 to 47 s each on 16 vCPUs (AMD EPYC, Intel Xeon).", "r²SCAN single point, 6 runs (76 to 79 atoms): 6 to 28 s each on 16 vCPUs (AMD EPYC, Intel Xeon).", "HSE06 single point, 6 runs (76 to 79 atoms): 12 to 26 s each on 16 vCPUs (AMD EPYC, Intel Xeon)."]}